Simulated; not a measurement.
{"material": "P-3m1 La₂O₃(0001) on I4/mcm AgAuF₄(112)", "family": "junctions of semiconductors and insulators", "design": {"substrate": "AgAuF4", "film": "La2O3", "fit": 1}, "method": "One abrupt interface between two stoichiometric slabs in vacuum, at 0 K, with the film strained to the substrate. Indices are on the axes of each space group's standard setting. Each crystal was relaxed beforehand in r²SCAN+rVV10 in VASP. The learned potential PET-MAD ranked its faces and endings, and with D3 chose the arrangement, and but for magnetic metals and some other magnets set the film's thinning and inner displacements and each slab's far face, which DFT holds as they are. r²SCAN+rVV10 in our DFT code (PAW, 480 eV, dipole correction) relaxed up to 6 Å on each side of the interface, and the same atoms of each slab alone, for up to three pairs of endings. The values are those of the pair with the highest work of separation less the cost of its two cuts, which is the potential's less what the bare slabs gain in DFT. Band edges are those of the unstrained bulk crystals in HSE06, plus any spin–orbit shift from r²SCAN in VASP, lined up by the atoms' potentials in each slab's middle, and followed to the interface along any field there.", "check_against_measurements": {"summary": "The valence offsets were compared with published measurements on 103 pairs, whatever face was measured, and the conduction offsets on 40, many of them derived from measured gaps. They were 0.91 and 0.93 eV off (root mean square). Half of the valence offsets were within 0.38 eV, but 19 missed by over 1 eV, and the worst by 3.9 eV. Sorted afterwards, those with a face that is said to be made neutral by a partly filled plane, or with a warning of a field, did no better than predicting no change, and those with a gap of over 6 eV were about 1.2 eV off. The work and the dipole are unchecked. About a fifth of the library was added after this comparison: most of its magnets, ordered alloys and semimetals, every crystal of over 24 atoms, and those with Pr, Nd or a noble gas.", "properties": {"valence offset": {"bar": "missed, with a mean error in a change of 0.92 eV, against a bar of 0.35 and 1.76 for predicting no change", "least_change_taken_as_resolved": "0.95 eV"}, "conduction offset": {"bar": "missed, with a mean error in a change of 0.70 eV, against a bar of 0.35 and 1.42 for predicting no change", "least_change_taken_as_resolved": "0.95 eV"}}}, "known_limit": "Our DFT code often warns that a k-mesh, which is shifted off Γ, lacks the crystal's symmetry. For 107 bulk crystals with that warning, the HSE06 gaps were within 0.1 eV of VASP's. Its effect on the slabs is untested.", "warnings": ["Nothing tests how far the two crystals would react in time, or whether this interface could be grown. Other faces, endings or oxygen contents can give very different values."], "substrate": {"formula": "AgAuF4", "space_group": "I4/mcm", "lattice_lengths_A": [5.623, 5.623, 10.803], "face": "(112)", "cells_in_the_ending": 1, "outer_planes_before_relaxing": "F, F₂ at 1.1 Å, Ag₂Au₂F at 1.9 Å, F at 2.2 Å", "on_the_relaxed_bare_face": "each element's outermost atom lies at a depth of 0.0 Å for F, 1.9 Å for Au and 2.0 Å for Ag", "hse06_gap_eV": 2.3, "r2scan_rvv10_gap_without_spin_orbit_coupling_eV": 1.03, "spin_orbit_coupling_included": true, "bare_ionisation_energy_eV": 8.18, "bare_electron_affinity_eV": 5.88}, "film": {"formula": "La2O3", "space_group": "P-3m1", "lattice_lengths_A": [3.924, 3.924, 6.077], "face": "(0001)", "cells_in_the_ending": 1, "outer_planes_before_relaxing": "O, La at 0.7 Å, O at 2.1 Å", "on_the_relaxed_bare_face": "each element's outermost atom lies at a depth of 0.0 Å for O and 0.6 Å for La", "note": "The lattice lengths are the unstrained crystal's, and the bare levels the strained film's.", "hse06_gap_eV": 5.27, "r2scan_rvv10_gap_without_spin_orbit_coupling_eV": 4.18, "spin_orbit_coupling_included": true, "bare_ionisation_energy_eV": 6.37, "bare_electron_affinity_eV": 1.09}, "fit": "4 cells of La₂O₃(0001) on 1 of AgAuF₄(112), with [1-100] along [11-1], in 53.3 Å² and 144 atoms; the film is strained by +1.3% and −1.3% in the plane and +0.2% along its normal", "values": {"valence_offset_eV": 0.54, "conduction_offset_eV": 3.51, "work_of_separation_J_per_m2": 0.91, "shortest_distance_across_A": 2.17, "interface_dipole_eV": -1.28, "alignment": "staggered (type II), with the lower conduction edge in AgAuF₄ and the higher valence edge in La₂O₃"}, "standard_errors": {}, "definitions": {"valence_offset_eV": "The film's valence edge less the substrate's.", "conduction_offset_eV": "The film's conduction edge less the substrate's.", "work_of_separation_J_per_m2": "The energy to part the interface into two relaxed slabs, with the film still strained.", "shortest_distance_across_A": "The shortest distance between an atom of the substrate and one of the film.", "interface_dipole_eV": "How far joining raises the film's levels against the substrate's, from where a common vacuum level puts them."}, "search": ["the learned potential PET-MAD, with D3's dispersion, relaxed 32 placings, and has a work of separation of 1.23 J/m² for this one", "AgAuF₄ ends, before relaxing and in one cell of its face, in F, F₂ at 1.1 Å, Ag₂Au₂F at 1.9 Å, F at 2.2 Å", "La₂O₃ ends, before relaxing and in one cell of its face, in O, La at 0.7 Å, O at 2.1 Å"], "other_endings": [], "bonding": "shortest distance across 2.17 Å (O–Ag, the film's atom first); contacts within 1.17 times their covalent radii and 0.7 Å of both atoms' shortest: O–Ag 3.7 per nm² at 2.17–2.23 Å, La–F 9.4 per nm² at 2.56–2.89 Å", "structure": {"cell_A": [[6.707, 0.0, 0.0], [0.0, 7.952, 0.0], [0.0, 0.0, 53.76]], "symbols": "F F F F Ag Ag Au Au F F F F F F F F Ag Ag Au Au F F F F F F F F Ag Ag Au Au F F F F F F F F Ag Ag Au Au F F F F F F F F Ag Ag Au Au F F F F F F F F Ag Ag Au Au F F F F F F F F Ag Ag Au Au F F F F O La O La O O La O La O O La O La O O La O La O O La O La O O La O La O O La O La O O La O La O O La O La O O La O La O O La O La O O La O La O", "substrate_atoms": 84, "positions_from_the_learned_potential_A": [[4.98, 5.96, 6.63], [5.98, 0.62, 7.86], [5.98, 3.35, 7.85], [2.75, 5.97, 8.19], [1.36, 4.03, 8.63], [1.36, 7.9, 8.64], [4.68, 5.96, 8.5], [4.8, 1.99, 8.54], [6.6, 5.96, 8.86], [3.58, 3.35, 9.22], [3.57, 0.63, 9.22], [0.77, 1.99, 9.91], [4.39, 5.97, 10.46], [1.54, 4.58, 11.03], [1.54, 7.34, 11.03], [5.23, 1.99, 11.5], [3.81, 7.95, 11.76], [3.8, 3.98, 11.76], [0.45, 1.99, 11.83], [0.43, 5.96, 11.84], [2.38, 1.98, 12.13], [6.04, 7.35, 12.65], [6.04, 4.57, 12.65], [3.1, 5.96, 13.09], [0.16, 1.99, 13.77], [3.92, 0.6, 14.21], [3.92, 3.38, 14.21], [0.87, 5.96, 14.73], [6.16, 3.98, 15.03], [6.16, 0.0, 15.03], [2.81, 5.96, 15.03], [2.81, 1.99, 15.03], [4.75, 5.96, 15.33], [1.69, 3.38, 15.85], [1.69, 0.6, 15.85], [5.45, 1.99, 16.3], [2.52, 5.96, 16.97], [6.28, 4.57, 17.42], [6.28, 7.35, 17.42], [3.23, 1.99, 17.94], [1.81, 0.0, 18.24], [1.81, 3.98, 18.24], [5.16, 1.99, 18.24], [5.16, 5.96, 18.24], [0.4, 1.99, 18.54], [4.05, 7.35, 19.06], [4.05, 4.57, 19.06], [1.1, 5.96, 19.5], [4.87, 1.99, 20.18], [1.93, 0.6, 20.62], [1.93, 3.38, 20.62], [5.58, 5.96, 21.14], [4.17, 3.98, 21.44], [4.17, 0.0, 21.44], [0.81, 5.96, 21.44], [0.81, 1.99, 21.44], [2.75, 5.96, 21.74], [6.41, 3.38, 22.26], [6.41, 0.6, 22.26], [3.46, 1.99, 22.7], [0.52, 5.96, 23.38], [4.24, 4.6, 23.85], [4.36, 7.33, 23.95], [1.25, 2.0, 24.36], [6.64, 7.93, 24.71], [6.49, 4.01, 24.63], [3.19, 1.96, 24.63], [3.2, 5.99, 24.75], [5.12, 1.92, 24.92], [2.19, 7.37, 25.7], [2.01, 4.61, 25.48], [6.07, 6.15, 26.1], [2.91, 1.98, 26.57], [0.42, 0.61, 27.33], [6.39, 3.25, 26.87], [3.57, 5.9, 27.63], [2.14, 3.89, 27.74], [2.57, 0.09, 28.1], [5.58, 5.67, 27.98], [5.71, 1.78, 27.98], [0.8, 5.47, 28.83], [4.2, 2.93, 28.59], [5.31, 0.29, 29.29], [4.97, 5.14, 29.87], [0.78, 0.77, 47.13], [6.4, 2.76, 46.5], [5.2, 0.78, 44.96], [0.69, 0.77, 43.46], [6.31, 2.76, 42.79], [0.68, 0.77, 41.02], [6.3, 2.76, 40.36], [5.16, 0.77, 38.86], [0.67, 0.77, 37.37], [6.29, 2.76, 36.71], [0.56, 0.71, 35.01], [6.23, 2.73, 34.25], [4.75, 1.18, 32.64], [0.57, 0.83, 31.26], [6.28, 2.76, 30.51], [0.78, 4.75, 47.13], [6.4, 6.74, 46.5], [5.2, 4.75, 44.96], [0.69, 4.75, 43.46], [6.31, 6.74, 42.79], [0.68, 4.75, 41.02], [6.3, 6.74, 40.36], [5.16, 4.75, 38.86], [0.67, 4.75, 37.37], [6.29, 6.74, 36.71], [0.74, 4.76, 34.87], [6.33, 6.7, 34.19], [5.2, 4.35, 32.86], [0.4, 4.7, 31.27], [6.08, 6.81, 31.75], [4.13, 2.76, 47.13], [3.04, 4.75, 46.5], [1.85, 2.77, 44.96], [4.04, 2.76, 43.46], [2.96, 4.75, 42.79], [4.04, 2.76, 41.02], [2.95, 4.75, 40.36], [1.81, 2.76, 38.86], [4.02, 2.76, 37.37], [2.93, 4.75, 36.71], [3.96, 2.83, 35.04], [3.02, 4.76, 34.13], [1.56, 2.43, 32.78], [3.96, 2.81, 31.12], [2.7, 4.77, 31.44], [4.13, 6.74, 47.13], [3.04, 0.77, 46.5], [1.85, 6.74, 44.96], [4.04, 6.74, 43.46], [2.96, 0.77, 42.79], [4.04, 6.74, 41.02], [2.95, 0.77, 40.36], [1.81, 6.74, 38.86], [4.02, 6.74, 37.37], [2.93, 0.77, 36.71], [4.09, 6.7, 34.9], [2.88, 0.84, 34.24], [2.02, 7.17, 32.78], [3.8, 6.92, 31.21], [2.65, 0.78, 30.2]], "relaxed_positions_A": [[4.98, 5.96, 6.63], [5.98, 0.62, 7.86], [5.98, 3.35, 7.85], [2.75, 5.97, 8.19], [1.36, 4.03, 8.63], [1.36, 7.9, 8.64], [4.68, 5.96, 8.5], [4.8, 1.99, 8.54], [6.6, 5.96, 8.86], [3.58, 3.35, 9.22], [3.57, 0.63, 9.22], [0.77, 1.99, 9.91], [4.39, 5.97, 10.46], [1.54, 4.58, 11.03], [1.54, 7.34, 11.03], [5.23, 1.99, 11.5], [3.81, 7.95, 11.76], [3.8, 3.98, 11.76], [0.45, 1.99, 11.83], [0.43, 5.96, 11.84], [2.38, 1.98, 12.13], [6.04, 7.35, 12.65], [6.04, 4.57, 12.65], [3.1, 5.96, 13.09], [0.16, 1.99, 13.77], [3.92, 0.6, 14.21], [3.92, 3.38, 14.21], [0.87, 5.96, 14.73], [6.16, 3.98, 15.03], [6.16, 0.0, 15.03], [2.81, 5.96, 15.03], [2.81, 1.99, 15.03], [4.75, 5.96, 15.33], [1.69, 3.38, 15.85], [1.69, 0.6, 15.85], [5.45, 1.99, 16.3], [2.52, 5.96, 16.97], [6.28, 4.57, 17.42], [6.28, 7.35, 17.42], [3.23, 1.99, 17.94], [1.81, 0.0, 18.24], [1.81, 3.98, 18.24], [5.16, 1.99, 18.24], [5.16, 5.96, 18.24], [0.4, 1.99, 18.54], [4.05, 7.35, 19.06], [4.05, 4.57, 19.06], [1.1, 5.96, 19.5], [4.87, 1.99, 20.18], [1.93, 0.6, 20.62], [1.93, 3.38, 20.62], [5.58, 5.96, 21.14], [4.17, 3.98, 21.44], [4.17, 0.0, 21.44], [0.81, 5.96, 21.44], [0.81, 1.99, 21.44], [2.75, 5.96, 21.74], [6.41, 3.38, 22.26], [6.41, 0.6, 22.26], [3.46, 1.99, 22.7], [0.52, 5.96, 23.38], [4.25, 4.59, 23.85], [4.28, 7.34, 23.82], [1.26, 2.08, 24.32], [6.64, 8.05, 24.61], [6.53, 4.01, 24.63], [3.18, 2.02, 24.64], [3.2, 5.99, 24.71], [5.1, 1.96, 24.93], [2.19, 7.4, 25.58], [2.1, 4.63, 25.58], [5.93, 6.2, 25.8], [2.88, 2.07, 26.57], [0.4, 0.55, 27.06], [6.51, 3.26, 26.86], [3.73, 6.04, 27.47], [2.36, 3.98, 28.1], [2.51, 0.19, 28.09], [5.66, 5.81, 27.68], [5.84, 1.76, 27.92], [0.85, 5.73, 28.07], [4.37, 2.92, 28.55], [5.37, 0.28, 29.18], [5.37, 5.23, 29.52], [0.65, 0.68, 47.01], [6.27, 2.66, 46.38], [5.08, 0.68, 44.84], [0.56, 0.68, 43.34], [6.19, 2.67, 42.67], [0.56, 0.68, 40.91], [6.18, 2.66, 40.24], [5.04, 0.68, 38.75], [0.55, 0.68, 37.25], [6.16, 2.66, 36.59], [0.51, 0.66, 34.68], [6.06, 2.66, 34.13], [4.77, 0.97, 32.61], [0.53, 0.75, 31.24], [6.23, 2.66, 30.53], [0.65, 4.65, 47.01], [6.27, 6.64, 46.38], [5.08, 4.66, 44.84], [0.56, 4.65, 43.34], [6.19, 6.64, 42.67], [0.56, 4.65, 40.91], [6.18, 6.64, 40.24], [5.04, 4.65, 38.75], [0.55, 4.65, 37.25], [6.16, 6.64, 36.59], [0.51, 4.66, 34.68], [6.13, 6.64, 34.09], [4.79, 4.37, 32.6], [0.52, 4.6, 31.21], [6.15, 6.68, 31.59], [4.01, 2.66, 47.01], [2.92, 4.65, 46.38], [1.73, 2.67, 44.84], [3.92, 2.66, 43.34], [2.83, 4.65, 42.67], [3.91, 2.66, 40.91], [2.82, 4.65, 40.24], [1.68, 2.66, 38.75], [3.9, 2.66, 37.25], [2.81, 4.65, 36.59], [3.87, 2.66, 34.9], [2.84, 4.65, 34.14], [1.71, 2.65, 32.54], [3.89, 2.66, 31.05], [2.62, 4.62, 30.22], [4.01, 6.64, 47.01], [2.92, 0.68, 46.38], [1.73, 6.64, 44.84], [3.92, 6.64, 43.34], [2.83, 0.68, 42.67], [3.91, 6.64, 40.91], [2.82, 0.68, 40.24], [1.68, 6.64, 38.75], [3.9, 6.64, 37.25], [2.81, 0.68, 36.59], [3.95, 6.64, 34.84], [2.84, 0.67, 34.14], [2.09, 6.6, 32.59], [3.84, 6.64, 31.04], [2.64, 0.61, 30.21]], "largest_force_eV_per_A": 0.044}, "run_times": ["structure search with the learned potential PET-MAD and D3 (144 atoms): 430 s on 16 vCPUs (AMD EPYC).", "r²SCAN+rVV10 potentials and edges of a bulk crystal in our DFT code, 2 runs (5 to 12 atoms): 5 to 6 s each on 16 vCPUs (AMD EPYC).", "HSE06 band edges of a bulk crystal in our DFT code, 2 runs (5 to 12 atoms): 7 to 8 s each on 16 vCPUs (AMD EPYC).", "r²SCAN+rVV10 relaxation of a slab in our DFT code, 3 runs (60 to 144 atoms): 47 to 2,053 s each on 16 vCPUs (Intel Xeon).", "r²SCAN+rVV10 single point of a slab in our DFT code, 3 runs (60 to 144 atoms): 42 to 465 s each on 16 vCPUs (Intel Xeon)."]}